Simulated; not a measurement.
{"reaction": "Ru(EtCp)2 + HCl → Ru(EtCp)Cl + EtCpH", "what": "Protolysis in the gas: the Cl of HCl takes the place of EtCp on Ru, and that leaves with its H.", "abbreviations": {"EtCpH": "1-ethylcyclopentadiene, C7H10", "EtCp": "ethylcyclopentadienyl, C7H9"}, "about": "One reaction of two uncharged molecules in the gas. The first is a precursor for atomic layer or chemical vapour deposition, a fragment of one or the product of its earlier exchanges, and the other a co-reactant, etchant, by-product or radical that it may meet. Such reactions run where doses overlap, and are only analogues of those on a surface. The reaction was listed by rule, so the same pair may react faster in another way, and its molecules may never have been made. Each is taken as a monomer, though some, such as BH3 and many of Al's, dimerise. Formulas show which atoms are joined, and no multiple bonds.", "method": {"program": "PySCF 2.15.1, in Gaussian basis sets with density fitting. Elements beyond Kr have scalar-relativistic core potentials, and lighter ones no relativity.", "search": "The learned potential OrbMol-v2 searched each molecule's shapes, conformers and spins. It sought the path from random guesses with the bonds half made, and by drawing the free molecules together, and followed each saddle down on both sides. Isomers of one complex are taken to interconvert freely.", "structures": "The lowest few forms of each molecule and the lowest path's saddles were relaxed in ωB97X-D3(BJ), in def2-TZVP with def2-SVP on C and H. So were that path's intermediates, and the reactants' complex and the deepest one where the potential binds them by over 34 kJ/mol, in one whole spin. That functional also gave the harmonic vibrations (by finite differences), the dipoles, the Mayer bond orders and the Hirshfeld charges, whose free atoms are spherical, spin-restricted Hartree–Fock ones.", "energies": "Single points on those structures in def2-TZVPD, with no counterpoise correction. ωB97M-V is the main method, and each molecule has the spin that is lowest in it. Open shells are unrestricted, and so is a singlet saddle, pair's complex or molecule with a partly filled d shell, where ωB97X-D3(BJ) finds that lower. Those states were tested for stability only in that functional, from which the others start. The d⁰ molecules of Cr, Ru and Os were tested too, unless a doubt says otherwise, but are taken as open shells only where all four functionals prefer that by 8 kJ/mol or more, since exact exchange favours it. Other singlet molecules are restricted and untested. r²SCAN has no exact exchange, and usually puts barriers too low. Spin–orbit coupling is left out, but for the levels of free O, OH and halogen atoms, which are from separate first-order PBE0 runs in our DFT code.", "thermal_terms": "Ideal gases at 1 bar, of rigid rotors with unscaled harmonic vibrations, each in one conformer. The entropy of modes under about 100 cm⁻¹ is damped by Grimme's formula. All the methods share these terms.", "rates": "Transition-state theory from the free reactants over each saddle, with Eckart's tunnelling. That is in series with their meeting, as hard spheres 5 Å across, and with the products' parting, by detailed balance with such a meeting (or for a single product, with its falling apart at kT/h). They're forward rates, in the limit of high pressure, with any complex in a steady state. An error of 10 kJ/mol changes one eightfold at 300 °C. The shared entropies' error can be tenfold too, and isn't in the spread."}, "known_errors": ["Against measurements on small molecules, ωB97M-V missed three of our five marks. Its reaction enthalpies are off by 7 kJ/mol on average (8%) in 27 cases with no transition metal, which passed, and by 20 (24%) in 14 with one, which missed. Its 16 rates of abstraction are off threefold on average, which passed. Its 12 other rates are off twentyfold, and their changes between like cases by 106%, which missed. The worst are its only two of transition metals: Ti(NMe2)4 with NH3 is ten million times too slow, for no known reason, and Fe(CO)4 with H2, which changes spin, 20,000 times too fast. Its 20 activation energies are off by 7 kJ/mol (42%), which missed. In that order CCSD(T), which lacks that Ti case, is off by 6%, 16%, elevenfold, eightfold and 21%. Four more cases have no calculated rate. Nearly all the rates are of silanes and germanes, and none is of Mo, W, Ru, Rh or Ir, nor of an exchange between centres, a silylation, an addition to an oxo or a transfer of O.", "In 47 random cases with a rate, most of them small, a separate search from other random starts gave one over ten times higher in 1 (2%), by 300,000 times, and over ten times lower in 2.", "DFT refines only the potential's lowest saddle for a stage, unless that fails. "], "molecules": {"Ru(EtCp)2": {"spin": "singlet", "reacting_bonds": ["Ru–C 2.16 Å, order 0.49; summed over that group's 5 donor atoms, 2.42"], "charges_e": ["Ru +0.30"], "dipole_D": 0.2, "symmetry_number": 2}, "HCl": {"spin": "singlet", "reacting_bonds": ["H–Cl 1.28 Å, order 0.99"], "dipole_D": 1.26, "symmetry_number": 1}, "Ru(EtCp)Cl": {"spin": "singlet", "reacting_bonds": ["Ru–Cl 2.26 Å, order 0.87"], "charges_e": ["Ru +0.32"], "dipole_D": 4.42, "symmetry_number": 1}, "EtCpH": {"spin": "singlet", "reacting_bonds": ["H–C 1.11 Å, order 0.92"], "dipole_D": 0.76, "symmetry_number": 1}}, "reaction_enthalpy_at_298_K_kJ_mol": {"ωB97M-V": 193.9, "PW6B95-D3(BJ)": 191.3, "PBE0-D3(BJ)": 189.5, "r²SCAN-D4": 180.1, "range": "13.8 kJ/mol, 7% of their mean size", "signs": "agree"}, "of_which_zero_point_kJ_mol": 6.3, "reaction_entropy_at_298_K_J_mol_K": 74.9, "ωB97M-V_reaction_free_energy_at_1_bar_kJ_mol": {"100 °C": 166.0, "200 °C": 158.8, "300 °C": 151.9, "400 °C": 145.1}, "paths": [{"whole_spin": "singlet", "tries": 248, "path": "The lowest found. A lower one may exist.", "stages": [{"saddle_between": "the reactants' complex and the products' complex, by descents on the potential, whose saddle is like this one", "imaginary_mode_cm-1": "332i", "enthalpy_over_the_free_reactants_at_298_K_kJ_mol": {"ωB97M-V": 134.1, "PW6B95-D3(BJ)": 125.0, "PBE0-D3(BJ)": 124.5, "r²SCAN-D4": 111.3, "range": "22.8 kJ/mol, 18% of their mean size", "signs": "agree"}, "of_which_zero_point_kJ_mol": 8.4, "entropy_at_298_K_J_mol_K": -142.2, "parting": ["Ru–C 2.17 Å, order 0.49; summed over that group's 5 donor atoms, 2.07", "H–Cl 2.12 Å, order 0.17"], "forming": ["Ru–Cl 3.29 Å, order 0.21", "H–C 1.15 Å, order 0.77"], "charge_on_the_first_reactants_atoms_e": 0.49, "structure_Å": "Ru 0.00 0.00 0.00; C -2.62 2.40 1.63; H -3.38 2.55 2.41; H -2.60 3.30 1.00; H -2.94 1.55 1.01; C -1.26 2.11 2.26; H -1.31 1.23 2.92; H -0.94 2.96 2.90; C -0.16 1.86 1.27; C -0.11 2.20 -0.08; H -0.90 2.70 -0.64; C 1.14 1.74 -0.64; H 1.44 1.86 -1.68; C 1.86 1.08 0.36; H 2.85 0.64 0.24; C 1.15 1.24 1.68; H 1.69 1.73 2.50; C 2.07 -2.90 0.65; H 2.15 -2.03 1.31; H 2.58 -3.75 1.13; H 2.60 -2.68 -0.29; C 0.60 -3.23 0.42; H 0.11 -3.37 1.39; H 0.50 -4.17 -0.16; C -0.16 -2.16 -0.32; C -1.46 -1.64 0.03; H -2.00 -1.90 0.94; C -1.85 -0.68 -0.94; H -2.77 -0.10 -0.94; C -0.77 -0.56 -1.88; H -0.76 0.09 -2.76; C 0.25 -1.51 -1.52; H 1.18 -1.68 -2.06; Cl -0.35 -1.26 3.01; H 0.89 0.22 2.13"}], "lowest_complexes_found": [{"what": "the products' complex", "enthalpy_over_the_free_reactants_at_298_K_kJ_mol": {"ωB97M-V": 37.2, "PW6B95-D3(BJ)": 33.2, "PBE0-D3(BJ)": 29.5, "r²SCAN-D4": 15.0, "range": "22.2 kJ/mol, 77% of their mean size", "signs": "agree"}, "entropy_at_298_K_J_mol_K": -150.9, "parting": ["Ru–C 2.11 Å, order 0.57; summed over that group's 5 donor atoms, 2.33", "H–Cl 2.45 Å, order 0.00"], "forming": ["Ru–Cl 2.41 Å, order 0.75", "H–C 1.09 Å, order 0.94"], "charge_on_the_first_reactants_atoms_e": 0.29}]}], "rates": {"°C": [100, 200, 300, 400], "log10_rate_constant_cm3_per_molecule_and_s": {"ωB97M-V": [-33.0, -28.6, -25.9, -24.0], "PW6B95-D3(BJ)": [-32.5, -27.6, -25.0, -23.2], "PBE0-D3(BJ)": [-32.2, -27.5, -25.0, -23.2], "r²SCAN-D4": [-30.9, -26.1, -23.8, -22.2], "range": [2.1, 2.5, 2.1, 1.8]}, "ωB97M-V_log10_chance_per_collision": [-23.6, -19.2, -16.5, -14.7], "ωB97M-V_limited_at_300_°C_by": "a saddle", "ωB97M-V_tunnelling_factor_at_the_highest_saddle": [1.0, 1.0, 1.0, 1.0]}, "run_times": ["search over shapes, conformers and spins, with the learned potential OrbMol-v2 (33 atoms): 310 s on 16 vCPUs (AMD EPYC).", "ωB97X-D3(BJ) relaxations and vibrations, and single points in four functionals, in PySCF, 2 runs (18 to 33 atoms): 2,545 to 4,807 s each on 16 vCPUs (AMD EPYC, Intel Xeon).", "search over shapes, conformers and spins, with the learned potential OrbMol-v2, 3 runs (2 to 18 atoms): 10 to 132 s each on 4 vCPUs (AMD EPYC).", "ωB97X-D3(BJ) relaxations and vibrations, and single points in four functionals, in PySCF, 2 runs (2 to 17 atoms): 8 to 633 s each on 4 vCPUs (AMD EPYC).", "search for a reaction's path, with the learned potential OrbMol-v2, 2 runs (35 atoms): 2,872 to 2,982 s each on 16 vCPUs (AMD EPYC).", "ωB97X-D3(BJ) saddle search and vibrations, and single points in four functionals, in PySCF (35 atoms): 5,429 s on 16 vCPUs (AMD EPYC).", "ωB97X-D3(BJ) relaxation of a complex, its vibrations, and single points in four functionals, in PySCF (35 atoms): 6,145 s on 16 vCPUs (Intel Xeon)."]}